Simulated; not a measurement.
{"formula": "Ag9GaS6", "space_group": "P1", "property": "orbital make-up of the electronic states", "method": {"name": "r²SCAN, with Löwdin's projections of the states", "program": "our DFT code", "known_error": "In our tests on 61 crystals, our DFT code and VASP agreed within 0.05 eV on a centre and 1 point on a share nine times in ten, but another choice of orbitals often changes a share by 10 to 60% of itself, and typically moves a centre by 0.1 eV, or by 0.3 for an early metal's d and 0.7 for a metal's p."}, "notes": ["Our DFT code projects the states on free atoms' orbitals, made orthogonal by Löwdin's method, and our own script averages over energy, so counts and shares are approximate.", "A shell's centre is the mean energy of the middle 80% of its filled states, over all its element's atoms, and its marks are the means around their 10% and 90% points. Its count includes its share of the bonds, so a formally empty shell has one too.", "Energies are from the valence-band top, and states are counted down to −12 eV, or −17 for Ga 4s, Ga 4p and S 3p. A shell may have gaps between its marks, so its centre is a mean and needn't be a level. Weight in a distant band can pull a mark far out, and the centre too.", "The shares of the highest filled and the lowest empty state are means over any states that are degenerate with them. Those within 0.3 eV can differ, since a flatter band nearby can outweigh that state.", "The remaining notes are on the crystal's structure and ground state.", "r²SCAN puts Cu's and Ag's filled d levels too high, so such a compound's gap is typically 0.6 to 1.1 eV too narrow, and can close."], "caution": "Some of these results are doubtful; see the notes after them.", "structure": {"cell": {"a": 7.569, "b": 7.614, "c": 7.651, "alpha": 89.96, "beta": 60.43, "gamma": 60.32}, "sites": [["Ag", "1a", 0, 0, 0], ["Ag", "1a", 0.0283, 0.1967, 0.6112], ["Ag", "1a", 0.2842, 0.7417, 0.5503], ["Ag", "1a", 0.3285, 0.9634, 0.1316], ["Ag", "1a", 0.4809, 0.5061, 0.0033], ["Ag", "1a", 0.5205, 0.9855, 0.5415], ["Ag", "1a", 0.6091, 0.344, 0.5738], ["Ag", "1a", 0.6783, 0.0521, 0.8531], ["Ag", "1a", 0.9305, 0.6208, 0.5372], ["Ga", "1a", 0.9487, 0.5071, 0.0472], ["S", "1a", 0.1801, 0.3894, 0.6857], ["S", "1a", 0.2066, 0.3651, 0.154], ["S", "1a", 0.4657, 0.7339, 0.7658], ["S", "1a", 0.6931, 0.3978, 0.1918], ["S", "1a", 0.7125, 0.8688, 0.1458], ["S", "1a", 0.9751, 0.9537, 0.4579]], "relaxed_in": "r²SCAN", "starting_structure": "a guess, made by putting other elements into another crystal's structure, and relaxing or resizing it with learned potentials"}, "values": {"filled_shells": {"Ag 4d": {"electrons_per_atom": 9.8, "centre_eV": -3.62, "lower_mark_eV": -5.0, "upper_mark_eV": -2.0}, "Ga 4s": {"electrons_per_atom": 0.9, "centre_eV": -8.18, "lower_mark_eV": -13.6, "upper_mark_eV": -4.1}, "Ga 4p": {"electrons_per_atom": 1.8, "centre_eV": null, "lower_mark_eV": null, "upper_mark_eV": -1.7}, "S 3p": {"electrons_per_atom": 4.9, "centre_eV": -3.06, "lower_mark_eV": -5.7, "upper_mark_eV": -0.5}}, "shares_within_0.3_eV_of_the_valence_band_top_percent": {"S 3p": 62, "Ag 4d": 32, "the rest": 5}, "shares_within_0.3_eV_of_the_conduction_band_bottom_percent": {"S 3p": 22, "Ag 4d": 14, "the rest": 63}, "shares_of_the_highest_filled_state_percent": {"S 3p": 65, "Ag 4d": 29, "the rest": 6}, "shares_of_the_lowest_empty_state_percent": {"Ag 4d": 14, "S 3p": 12, "Ga 4s": 1, "the rest": 73}}, "ground_state": {"method": "r²SCAN", "program": "our DFT code", "energy_above_hull_meV_per_atom": 0, "magnetic_order": "none"}, "notes_on_the_results": {"notes": ["Part of Ga 4p lies far down, among the s bands, which pull its lower mark down to −12.7 eV, and can pull its centre too, which comes out at −6.61 eV, so neither is given as a value.", "The rest of the states lies in shells that aren't named, such as most elements' outer s, or in no orbital, as between the atoms. At the conduction-band bottom it is so large that the named shells are a poor description. Most metals' empty p shells aren't projected on, so their neighbours' counts and shares take in part of that weight."]}, "run_times": {"this_property": ["Our DFT code, r²SCAN single point with density of states (16 atoms, 150 k-points, 810-point k-mesh for the density of states): 9.2 min on 16 vCPUs (Intel Xeon)."]}}